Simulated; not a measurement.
{"reaction": "RuOF4 + SiH3N(CH3)2 → RuO(N(CH3)2)F3 + SiH3F", "what": "Exchange of ligands in the gas: F on Ru changes places with N(CH3)2 on the Si of SiH3N(CH3)2.", "about": "One reaction of two uncharged molecules in the gas. The first is a precursor for atomic layer or chemical vapour deposition, a fragment of one or the product of its earlier exchanges, and the other a co-reactant, etchant, by-product or radical that it may meet. Such reactions run where doses overlap, and are only analogues of those on a surface. The reaction was listed by rule, so the same pair may react faster in another way, and its molecules may never have been made. Each is taken as a monomer, though some, such as BH3 and many of Al's, dimerise. Formulas show which atoms are joined, and no multiple bonds.", "method": {"program": "PySCF 2.15.1, in Gaussian basis sets with density fitting. Elements beyond Kr have scalar-relativistic core potentials, and lighter ones no relativity.", "search": "The learned potential OrbMol-v2 searched each molecule's shapes, conformers and spins. It sought the path from random guesses with the bonds half made, and by drawing the free molecules together, and followed each saddle down on both sides. Isomers of one complex are taken to interconvert freely.", "structures": "The lowest few forms of each molecule and the lowest path's saddles were relaxed in ωB97X-D3(BJ), in def2-TZVP with def2-SVP on C and H. So were that path's intermediates, and the reactants' complex and the deepest one where the potential binds them by over 34 kJ/mol, in one whole spin. That functional also gave the harmonic vibrations (by finite differences), the dipoles, the Mayer bond orders and the Hirshfeld charges, whose free atoms are spherical, spin-restricted Hartree–Fock ones.", "energies": "Single points on those structures in def2-TZVPD, with no counterpoise correction. ωB97M-V is the main method, and each molecule has the spin that is lowest in it. Open shells are unrestricted, and so is a singlet saddle, pair's complex or molecule with a partly filled d shell, where ωB97X-D3(BJ) finds that lower. Those states were tested for stability only in that functional, from which the others start. The d⁰ molecules of Cr, Ru and Os were tested too, unless a doubt says otherwise, but are taken as open shells only where all four functionals prefer that by 8 kJ/mol or more, since exact exchange favours it. Other singlet molecules are restricted and untested. r²SCAN has no exact exchange, and usually puts barriers too low. Spin–orbit coupling is left out, but for the levels of free O, OH and halogen atoms, which are from separate first-order PBE0 runs in our DFT code.", "CCSD(T)": "On restricted Hartree–Fock orbitals with a frozen core, in def2-TZVPP, plus MP2's change on going to def2-QZVPP. It isn't extrapolated to a complete basis. Transition metals' outer s and p shells, and the d shells of Ga to Br and In to I, are correlated in these valence bases with no counterpoise correction, which overbinds their saddles and complexes (by up to 26 kJ/mol, or 39%, in a few tests in MP2).", "thermal_terms": "Ideal gases at 1 bar, of rigid rotors with unscaled harmonic vibrations, each in one conformer. The entropy of modes under about 100 cm⁻¹ is damped by Grimme's formula. All the methods share these terms.", "rates": "Transition-state theory from the free reactants over each saddle, with Eckart's tunnelling. That is in series with their meeting, as hard spheres 5 Å across, and with the products' parting, by detailed balance with such a meeting (or for a single product, with its falling apart at kT/h). They're forward rates, in the limit of high pressure, with any complex in a steady state. An error of 10 kJ/mol changes one eightfold at 300 °C. The shared entropies' error can be tenfold too, and isn't in the spread."}, "known_errors": ["Against measurements on small molecules, ωB97M-V missed three of our five marks. Its reaction enthalpies are off by 7 kJ/mol on average (8%) in 27 cases with no transition metal, which passed, and by 20 (24%) in 14 with one, which missed. Its 16 rates of abstraction are off threefold on average, which passed. Its 12 other rates are off twentyfold, and their changes between like cases by 106%, which missed. The worst are its only two of transition metals: Ti(NMe2)4 with NH3 is ten million times too slow, for no known reason, and Fe(CO)4 with H2, which changes spin, 20,000 times too fast. Its 20 activation energies are off by 7 kJ/mol (42%), which missed. In that order CCSD(T), which lacks that Ti case, is off by 6%, 16%, elevenfold, eightfold and 21%. Four more cases have no calculated rate. Nearly all the rates are of silanes and germanes, and none is of Mo, W, Ru, Rh or Ir, nor of an exchange between centres, a silylation, an addition to an oxo or a transfer of O.", "In 47 random cases with a rate, most of them small, a separate search from other random starts gave one over ten times higher in 1 (2%), by 300,000 times, and over ten times lower in 2.", "DFT refines only the potential's lowest saddle for a stage, unless that fails. "], "molecules": {"RuOF4": {"spin": "singlet", "other_spins_over_it_kJ_mol": {"triplet": {"ωB97M-V": 39.7, "PW6B95-D3(BJ)": 29.9, "PBE0-D3(BJ)": 22.1, "r²SCAN-D4": 12.0}}, "reacting_bonds": ["Ru–F 1.83 Å, order 0.83"], "charges_e": ["Ru +1.00"], "dipole_D": 2.36, "symmetry_number": 4}, "SiH3N(CH3)2": {"spin": "singlet", "reacting_bonds": ["Si–N 1.72 Å, order 1.11"], "charges_e": ["Si +0.34"], "dipole_D": 1.06, "symmetry_number": 1}, "RuO(N(CH3)2)F3": {"spin": "singlet", "other_spins_over_it_kJ_mol": {"triplet": {"ωB97M-V": 26.8, "PW6B95-D3(BJ)": 33.6, "PBE0-D3(BJ)": 32.0, "r²SCAN-D4": 44.9}}, "reacting_bonds": ["Ru–N 1.82 Å, order 1.20"], "charges_e": ["Ru +0.90"], "dipole_D": 5.26, "symmetry_number": 1}, "SiH3F": {"spin": "singlet", "reacting_bonds": ["Si–F 1.61 Å, order 1.06"], "charges_e": ["Si +0.43"], "dipole_D": 1.32, "symmetry_number": 3}}, "reaction_enthalpy_at_298_K_kJ_mol": {"ωB97M-V": -179.4, "PW6B95-D3(BJ)": -191.3, "PBE0-D3(BJ)": -184.4, "r²SCAN-D4": -185.6, "CCSD(T)": -208.5, "range": "29.1 kJ/mol, 15% of their mean size", "signs": "agree"}, "of_which_zero_point_kJ_mol": 0.8, "reaction_entropy_at_298_K_J_mol_K": -6.8, "ωB97M-V_reaction_free_energy_at_1_bar_kJ_mol": {"100 °C": -176.4, "200 °C": -175.1, "300 °C": -173.8, "400 °C": -172.3}, "paths": [{"whole_spin": "singlet", "tries": 88, "path": "The lowest found. A lower one may exist.", "stages": [{"saddle_between": "the reactants' complex and the products' complex, by descents on the potential, whose saddle is like this one", "imaginary_mode_cm-1": "197i", "enthalpy_over_the_free_reactants_at_298_K_kJ_mol": {"ωB97M-V": -99.7, "PW6B95-D3(BJ)": -99.1, "PBE0-D3(BJ)": -90.6, "r²SCAN-D4": -103.6, "range": "13.0 kJ/mol, 13% of their mean size", "signs": "agree"}, "of_which_zero_point_kJ_mol": 9.7, "entropy_at_298_K_J_mol_K": -203.2, "parting": ["Ru–F 2.15 Å, order 0.38", "Si–N 2.00 Å, order 0.58"], "forming": ["Ru–N 2.02 Å, order 0.73", "Si–F 1.78 Å, order 0.65"], "charge_on_the_first_reactants_atoms_e": -0.12, "structure_Å": "Ru 0.00 0.00 0.00; F 0.17 1.75 0.54; F -1.64 0.55 -0.70; F 1.85 -0.07 0.24; F 0.64 0.94 -1.82; O -0.50 -1.01 1.13; C 1.02 -2.51 -1.06; H 1.30 -3.09 -1.96; H 0.44 -3.16 -0.38; H 1.94 -2.17 -0.56; N 0.21 -1.36 -1.49; C -1.09 -1.81 -2.02; H -1.66 -0.96 -2.41; H -0.90 -2.53 -2.82; H -1.68 -2.30 -1.22; Si 1.20 -0.35 -2.91; H 0.97 0.61 -4.02; H 2.60 -0.42 -2.46; H 1.00 -1.63 -3.70"}], "lowest_complexes_found": [{"what": "the reactants' complex", "enthalpy_over_the_free_reactants_at_298_K_kJ_mol": {"ωB97M-V": -100.4, "PW6B95-D3(BJ)": -97.2, "PBE0-D3(BJ)": -91.3, "r²SCAN-D4": -104.5, "range": "13.2 kJ/mol, 13% of their mean size", "signs": "agree"}, "entropy_at_298_K_J_mol_K": -193.2, "parting": ["Ru–F 1.95 Å, order 0.60", "Si–N 1.86 Å, order 0.77"], "forming": ["Ru–N 2.11 Å, order 0.62", "Si–F 2.15 Å, order 0.28"], "charge_on_the_first_reactants_atoms_e": -0.2}]}], "rates": {"°C": [100, 200, 300, 400], "log10_rate_constant_cm3_per_molecule_and_s": {"ωB97M-V": [-9.5, -9.5, -9.4, -9.5], "PW6B95-D3(BJ)": [-9.5, -9.5, -9.4, -9.5], "PBE0-D3(BJ)": [-9.5, -9.5, -9.5, -9.7], "r²SCAN-D4": [-9.5, -9.5, -9.4, -9.4], "range": [0.0, 0.0, 0.1, 0.3]}, "ωB97M-V_log10_chance_per_collision": [0.0, 0.0, 0.0, -0.1], "ωB97M-V_limited_at_300_°C_by": "the reactants' meeting, so this is only a ceiling, and the need to line up can make the real rate far lower", "ωB97M-V_tunnelling_factor_at_the_highest_saddle": [1.0, 1.0, 1.0, 1.0]}, "doubts": ["Some of these results are doubtful; see the notes after them."], "notes_on_the_results": {"doubts": ["Its highest saddle lies below the free reactants in electronic energy, where transition-state theory overstates the rate. No barrier was sought on the way into the complex before it."]}, "run_times": ["search over shapes, conformers and spins, with the learned potential OrbMol-v2, 4 runs (5 to 14 atoms): 13 to 111 s each on 4 vCPUs (AMD EPYC, Intel Xeon).", "ωB97X-D3(BJ) relaxations and vibrations, and single points in four functionals, in PySCF (6 atoms): 3,253 s on 16 vCPUs (AMD EPYC).", "ωB97X-D3(BJ) relaxations and vibrations, and single points in four functionals, in PySCF, 2 runs (5 to 13 atoms): 30 to 245 s each on 4 vCPUs (AMD EPYC).", "ωB97X-D3(BJ) relaxations and vibrations, and single points in four functionals, in PySCF (14 atoms): 2,815 s on 8 vCPUs (AMD EPYC).", "search for a reaction's path, with the learned potential OrbMol-v2 (19 atoms): 523 s on 16 vCPUs (Intel Xeon).", "ωB97X-D3(BJ) saddle search and vibrations, and single points in four functionals, in PySCF (19 atoms): 1,619 s on 16 vCPUs (Intel Xeon).", "ωB97X-D3(BJ) relaxation of a complex, its vibrations, and single points in four functionals, in PySCF (19 atoms): 2,582 s on 16 vCPUs (Intel Xeon).", "CCSD(T) in a triple-zeta basis, and MP2 in that and a quadruple-zeta one, in PySCF, 2 runs (6 to 13 atoms): 349 to 455 s each on 8 vCPUs (AMD EPYC, Intel Xeon).", "CCSD(T) in a triple-zeta basis, and MP2 in that and a quadruple-zeta one, in PySCF (14 atoms): 3,093 s on 32 vCPUs (AMD EPYC).", "CCSD(T) in a triple-zeta basis, and MP2 in that and a quadruple-zeta one, in PySCF (5 atoms): 18 s on 4 vCPUs (AMD EPYC)."]}